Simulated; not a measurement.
{"formula": "La5Ir2Cu", "space_group": "I4/mcm", "property": "plasma frequency and Fermi velocity", "method": {"name": "r²SCAN", "program": "The DFT code and BoltzTraP2 26.3.1", "known_error": "In our tests on 28 metals, its plasma frequencies missed the measured ones by 13% in the median and were mostly too high, most of all in the magnets Fe and FeSn, at 1.7 and 2.6 times the measured."}, "notes": ["BoltzTraP2 interpolated the bands from 2266 irreducible k-points. The sums over the Fermi surface are at 300 K, without spin–orbit coupling. The plasma frequency is Drude's, unscreened. All electrons are taken to have one mean free path λ, which isn't calculated. Correlations that make electrons heavier are left out.", "These are the figures of the magnetic order that is given, and can change much with that order."], "caution": "The crystal's structure or ground state is in some doubt; see the notes after the results.", "structure": {"cell": {"a": 8.019, "c": 13.851}, "sites": [["La", "4c", 0, 0, 0], ["La", "16l", 0.1637, 0.6637, 0.1353], ["Ir", "8h", 0.3637, 0.8637, 0], ["Cu", "4a", 0, 0, 0.25]], "relaxed_in": "r²SCAN", "starting_structure": "a guess, made by putting other elements into a known structure and scaling its cell"}, "values": {"plasma_frequency_eV": 2.51, "rms_fermi_velocity_1e5_m_per_s": 2.45, "resistivity_times_mean_free_path_1e-16_ohm_m2": 21.4, "lowest_plasma_frequency_eV": 2.35, "highest_plasma_frequency_eV": 2.59, "resistivity_times_mean_free_path_along_best_axis_1e-16_ohm_m2": 20.4, "resistivity_times_mean_free_path_along_worst_axis_1e-16_ohm_m2": 23.8, "spin_polarisation_of_current_percent": 4}, "ground_state": {"method": "r²SCAN", "program": "dft", "energy_above_hull_meV_per_atom": 63, "magnetic_order": "ferromagnetic"}, "notes_on_the_results": {"notes": ["The plasma frequency is 2.59 eV in the ab plane and 2.35 along c, with a root mean square of 2.51.", "The resistivity times λ is 20.4 × 10⁻¹⁶ Ω m² in the ab plane and 23.8 along c, with a harmonic mean of 21.4.", "The mean plasma frequency is 1.81 eV for the majority spin and 1.74 eV for the minority spin, which add in squares. In these sums the two spins have 0.61 and 0.51 states per eV and atom, with root-mean-square velocities of 2.39 and 2.52 × 10⁵ m/s. With one relaxation time, the current's spin polarisation is 4%, in favour of the majority spin.", "The remaining notes are on the crystal's structure and ground state.", "DFT often gives a metal weak moments that the real one lacks, so this one's may not be real."]}, "run_times": {"this_property": ["r²SCAN single point with band energies, 18 runs (16 atoms, 200 k-points, spin-polarised): from 35 s (bands at 59 k-points) to 6.8 min (bands at 320 k-points) on 16 vCPUs, summing to 39 min.", "BoltzTraP2, band interpolation and Boltzmann transport, 6 runs (16 atoms, 20 bands): from 3 s (27 irreducible k-points) to 67 s (2,266 irreducible k-points) on 4 vCPUs (AMD EPYC), summing to 95 s.", "Together these used 11 vCPU-hours."]}}